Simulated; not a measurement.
{"material": "Fm-3m LaBi(100) on I2₁3 Hg₃S₂Cl₂(100)", "family": "metals on semiconductors and insulators", "design": {"substrate": "Hg3S2Cl2", "film": "LaBi", "fit": 1}, "method": "One abrupt interface between two stoichiometric slabs in vacuum, at 0 K, with the film strained to the substrate. Indices are on the axes of each space group's standard setting. Each crystal was relaxed beforehand in r²SCAN+rVV10 in VASP. The learned potential PET-MAD ranked its faces and endings, and with D3 chose the arrangement, and but for magnetic metals and some other magnets set the film's thinning and inner displacements and each slab's far face, which DFT holds as they are. r²SCAN+rVV10 in our DFT code (PAW, 480 eV, dipole correction) relaxed up to 6 Å on each side of the interface, and the same atoms of each slab alone, for up to three pairs of endings. The values are those of the pair with the highest work of separation less the cost of its two cuts, which is the potential's less what the bare slabs gain in DFT. Band edges are those of the unstrained bulk crystals in HSE06, plus any spin–orbit shift from r²SCAN in VASP, lined up by the atoms' potentials in each slab's middle, and followed to the interface along any field there.", "check_against_measurements": {"summary": "The barriers were compared with published measurements on 249 pairs, whatever face was measured and with a pair's two barriers related by its measured gap, and were 0.45 eV off for electrons and 0.53 for holes (root mean square), with the largest misses on wide gaps. Their differences between two substrates under one metal beat predicting none, though for electrons only narrowly without the gaps of over 5 eV, but those between two metals on one substrate didn't: they were 0.44 eV off against 0.38, though 70% of those measured at 0.2 eV or more had the right sign. The works were compared with those of 62 pairs, mostly from liquid drops on ceramics or glass and then raised by 28% (the median by which the solid metals' calculated surface energies exceed their liquids' measured surface tensions), and were 0.76 J/m² too high on average, most of all on nitrides, SiC and diamond, and their differences were worse than predicting none (1.04 against 0.54 J/m²). The dipole is unchecked. Where two metals' barriers were calculated to differ by 0.65 eV or more, the measured difference was typically a third of that, so a ranking of metals is the calculation's, and may not hold in real contacts. The 25 electron barriers that were calculated at 0.6 eV or less, with 1.5 eV or more for holes, were 0.5 eV too low on average. About a fifth of the library was added after this comparison: most of its magnets, ordered alloys and semimetals, every crystal of over 24 atoms, and those with Pr, Nd or a noble gas. Eleven electron barriers with those metals, seven of them Cr's, were then 0.77 eV off, or 0.43 without Cr on BN, which was 2.2 eV too low. Three more were stopped unfinished.", "properties": {"electron barrier": {"bar": "missed, with an error in a change of substrate of 0.63 eV, against a bar of 0.40 and 1.31 for predicting no change", "least_change_taken_as_resolved": "0.65 eV"}, "hole barrier": {"bar": "missed, with an error in a change of substrate of 0.80 eV, against a bar of 0.40 and 1.71 for predicting no change", "least_change_taken_as_resolved": "0.8 eV"}}, "failed": {"a barrier's change between two metals on one substrate": "an error of 0.44 eV, against a bar of 0.40 and 0.38 for predicting no change", "work of separation": "an error in a change of 1.04 J/m², against a bar of 0.45 and 0.54 for predicting no change"}}, "known_limit": "Against measurements of liquid metals on crystals with a gap, this method's works of separation did worse than predicting no change. They are those of ideal, clean faces, and can be many times the measured ones, above all on diamond, SiC and nitrides.", "warnings": ["Nothing tests how far the two crystals would react in time, or whether this interface could be grown. Other faces, endings or oxygen contents can give very different values."], "caution": "Some of these results are doubtful; see the notes after them.", "substrate": {"formula": "Hg3S2Cl2", "space_group": "I2_13", "lattice_lengths_A": [8.973, 8.973, 8.973], "face": "(100)", "cells_in_the_ending": 1, "outer_planes_before_relaxing": "Hg₂Cl₄, Hg at 1.9 Å, Hg₂S₂ at 2.3 Å, S₂ at 2.5 Å", "on_the_relaxed_bare_face": "each element's outermost atom lies at a depth of 0.0 Å for Cl, 0.8 Å for Hg and 2.4 Å for S", "hse06_gap_eV": 3.08, "r2scan_rvv10_gap_without_spin_orbit_coupling_eV": 2.38, "spin_orbit_coupling_included": true, "bare_ionisation_energy_eV": 7.7, "bare_electron_affinity_eV": 4.63}, "film": {"formula": "LaBi", "space_group": "Fm-3m", "lattice_lengths_A": [6.63, 6.63, 6.63], "face": "(100)", "cells_in_the_ending": 1, "outer_planes_before_relaxing": "LaBi, LaBi at 3.3 Å", "on_the_relaxed_bare_face": "each element's outermost atom lies at a depth of 0.0 Å for Bi and 0.2 Å for La", "note": "The lattice lengths are the unstrained crystal's, and the bare levels the strained film's.", "bare_work_function_eV": 3.76}, "fit": "4 cells of LaBi(100) on 1 of Hg₃S₂Cl₂(100), with [01-1] along [001], in 80.5 Å² and 102 atoms; the film is strained by −4.3% and −4.3% in the plane and +0.2% along its normal", "values": {"electron_barrier_eV": 0.13, "hole_barrier_eV": 2.95, "work_of_separation_J_per_m2": 1.26, "shortest_distance_across_A": 2.75, "interface_dipole_eV": -1.0}, "standard_errors": {"electron_barrier_eV": 0.2, "hole_barrier_eV": 0.2, "interface_dipole_eV": 0.2}, "definitions": {"electron_barrier_eV": "The substrate's conduction edge less the Fermi level.", "hole_barrier_eV": "The Fermi level less the substrate's valence edge.", "work_of_separation_J_per_m2": "The energy to part the interface into two relaxed slabs, with the film still strained.", "shortest_distance_across_A": "The shortest distance between an atom of the substrate and one of the film.", "interface_dipole_eV": "How far joining raises the film's levels against the substrate's, from where a common vacuum level puts them.", "standard_errors": "Rough allowances for tied endings, a field in a slab, charge in r²SCAN's bands or a semimetal's gap on the k-mesh. They aren't statistical, and leave out the method's own error."}, "search": ["the learned potential PET-MAD, with D3's dispersion, relaxed 32 placings of 2 pairs of endings, and has a work of separation of 1.38 J/m² for this one", "Hg₃S₂Cl₂ ends, before relaxing and in one cell of its face, in Hg₂Cl₄, Hg at 1.9 Å, Hg₂S₂ at 2.3 Å, S₂ at 2.5 Å", "LaBi ends, before relaxing and in one cell of its face, in LaBi, LaBi at 3.3 Å"], "other_endings": ["in the same DFT with Hg₃S₂Cl₂ ending in Hg, Hg₂S₂ at 0.4 Å, S₂ at 0.6 Å, Hg at 1.0 Å, which ranks 0.31 J/m² behind: electron barrier 0.41 eV, hole barrier 2.67 eV, dipole −0.49 eV and work of separation 0.95 J/m², with a bare ionisation energy of 6.91 eV for Hg₃S₂Cl₂ and La–S nearest across (its joined cell's furthest atom, of Hg, moved 0.86 Å)"], "bonding": "shortest distance across 2.75 Å (Bi–Hg, the film's atom first); contacts within 1.17 times their covalent radii and 0.7 Å of both atoms' shortest: Bi–Hg 2.5 per nm² at 2.75 Å, La–Cl 5.0 per nm² at 2.75–2.79 Å", "structure": {"cell_A": [[8.973, 0.0, 0.0], [0.0, 8.973, 0.0], [0.0, 0.0, 48.0]], "symbols": "Hg S S Hg Hg S S Hg Cl Cl Hg Hg Cl Cl Hg S S Hg Hg S S Hg Cl Cl Hg Hg Cl Cl Hg S S Hg Hg S S Hg Cl Cl Hg Hg Cl Cl Hg S S Hg Hg S S Hg Cl Cl Hg Hg Cl Cl Hg S S Hg Hg S S Hg Cl Cl Hg Hg Cl Cl La Bi La Bi La Bi La Bi La Bi La Bi La Bi La Bi La Bi La Bi La Bi La Bi La Bi La Bi La Bi La Bi", "substrate_atoms": 70, "positions_from_the_learned_potential_A": [[2.24, 4.48, 7.3], [8.83, 4.58, 7.27], [4.63, 4.39, 7.27], [8.64, 2.16, 7.46], [4.82, 6.82, 7.46], [8.87, 8.82, 7.31], [4.59, 0.16, 7.33], [2.25, 0.0, 7.43], [2.14, 2.44, 9.49], [2.34, 6.53, 9.49], [8.89, 5.02, 9.7], [4.58, 3.96, 9.7], [6.61, 6.59, 9.77], [6.85, 2.38, 9.76], [6.73, 8.97, 11.43], [4.33, 0.16, 11.76], [0.16, 8.81, 11.76], [4.0, 6.73, 11.92], [0.48, 2.24, 11.92], [4.33, 4.33, 12.08], [0.16, 4.65, 12.08], [6.73, 4.49, 12.4], [6.62, 6.84, 14.06], [6.84, 2.14, 14.06], [4.49, 0.48, 14.16], [0.0, 8.49, 14.16], [2.14, 2.14, 14.27], [2.35, 6.84, 14.27], [2.24, 4.49, 15.92], [8.81, 4.65, 16.25], [4.65, 4.33, 16.25], [8.49, 2.24, 16.41], [4.97, 6.73, 16.41], [8.81, 8.81, 16.57], [4.65, 0.16, 16.57], [2.24, 0.0, 16.89], [2.14, 2.35, 18.54], [2.35, 6.62, 18.54], [0.0, 4.97, 18.65], [4.49, 4.0, 18.65], [6.62, 6.62, 18.76], [6.84, 2.35, 18.76], [6.73, 0.0, 20.41], [4.33, 0.16, 20.73], [0.16, 8.81, 20.73], [4.0, 6.73, 20.89], [0.48, 2.24, 20.89], [4.33, 4.33, 21.05], [0.16, 4.65, 21.05], [6.73, 4.49, 21.38], [6.61, 6.82, 23.11], [6.85, 2.16, 23.12], [4.51, 0.53, 23.1], [8.96, 8.45, 23.1], [2.11, 2.22, 23.39], [2.37, 6.74, 23.4], [2.25, 4.48, 25.18], [8.82, 4.59, 25.55], [4.64, 4.38, 25.54], [8.54, 2.21, 25.35], [4.92, 6.77, 25.35], [8.84, 8.78, 25.51], [4.63, 0.19, 25.51], [2.25, 8.97, 25.68], [2.19, 2.26, 27.77], [2.3, 6.72, 27.77], [8.85, 4.68, 28.03], [4.62, 4.3, 28.03], [6.71, 6.87, 27.79], [6.74, 2.1, 27.78], [4.51, 8.94, 40.59], [2.27, 6.7, 40.73], [2.27, 2.21, 37.4], [4.51, 8.94, 37.36], [4.5, 8.95, 34.08], [2.25, 2.23, 34.01], [2.25, 2.15, 30.47], [4.49, 8.95, 30.88], [0.02, 8.94, 40.59], [6.75, 6.7, 40.73], [6.75, 2.21, 37.4], [0.02, 8.94, 37.36], [0.02, 8.95, 34.08], [6.75, 2.22, 34.02], [6.74, 2.14, 30.46], [0.02, 8.95, 30.88], [4.51, 4.46, 40.59], [2.27, 2.21, 40.73], [2.27, 6.7, 37.4], [4.51, 4.45, 37.36], [4.51, 4.46, 34.1], [2.26, 6.69, 34.01], [2.26, 6.78, 30.48], [4.5, 4.46, 30.8], [0.02, 4.46, 40.59], [6.75, 2.21, 40.73], [6.75, 6.7, 37.4], [0.02, 4.45, 37.36], [0.01, 4.47, 34.1], [6.74, 6.7, 34.02], [6.74, 6.79, 30.47], [0.01, 4.46, 30.8]], "relaxed_positions_A": [[2.24, 4.48, 7.3], [8.83, 4.58, 7.27], [4.63, 4.39, 7.27], [8.64, 2.16, 7.46], [4.82, 6.82, 7.46], [8.87, 8.82, 7.31], [4.59, 0.16, 7.33], [2.25, 0.0, 7.43], [2.14, 2.44, 9.49], [2.34, 6.53, 9.49], [8.89, 5.02, 9.7], [4.58, 3.96, 9.7], [6.61, 6.59, 9.77], [6.85, 2.38, 9.76], [6.73, 8.97, 11.43], [4.33, 0.16, 11.76], [0.16, 8.81, 11.76], [4.0, 6.73, 11.92], [0.48, 2.24, 11.92], [4.33, 4.33, 12.08], [0.16, 4.65, 12.08], [6.73, 4.49, 12.4], [6.62, 6.84, 14.06], [6.84, 2.14, 14.06], [4.49, 0.48, 14.16], [0.0, 8.49, 14.16], [2.14, 2.14, 14.27], [2.35, 6.84, 14.27], [2.24, 4.49, 15.92], [8.81, 4.65, 16.25], [4.65, 4.33, 16.25], [8.49, 2.24, 16.41], [4.97, 6.73, 16.41], [8.81, 8.81, 16.57], [4.65, 0.16, 16.57], [2.24, 0.0, 16.89], [2.14, 2.35, 18.54], [2.35, 6.62, 18.54], [0.0, 4.97, 18.65], [4.49, 4.0, 18.65], [6.62, 6.62, 18.76], [6.84, 2.35, 18.76], [6.73, 0.0, 20.41], [4.33, 0.16, 20.73], [0.16, 8.81, 20.73], [4.0, 6.73, 20.89], [0.48, 2.24, 20.89], [4.33, 4.33, 21.05], [0.16, 4.65, 21.05], [6.73, 4.49, 21.38], [6.61, 6.83, 23.06], [6.85, 2.15, 23.06], [4.49, 0.5, 23.12], [8.98, 8.47, 23.12], [2.13, 2.19, 23.31], [2.36, 6.78, 23.31], [2.25, 4.48, 25.2], [8.83, 4.59, 25.49], [4.63, 4.38, 25.49], [8.55, 2.21, 25.37], [4.91, 6.76, 25.37], [8.83, 8.78, 25.51], [4.63, 0.18, 25.52], [2.24, 8.97, 25.74], [2.19, 2.25, 27.67], [2.31, 6.71, 27.67], [8.86, 4.67, 27.99], [4.61, 4.29, 27.99], [6.72, 6.77, 27.71], [6.75, 2.19, 27.71], [4.5, 8.96, 40.53], [2.26, 6.71, 40.67], [2.26, 2.22, 37.34], [4.5, 8.95, 37.3], [4.5, 8.95, 33.95], [2.25, 2.24, 33.95], [2.25, 2.15, 30.45], [4.49, 8.96, 30.67], [0.01, 8.96, 40.53], [6.74, 6.71, 40.67], [6.74, 2.22, 37.34], [0.01, 8.95, 37.3], [0.01, 8.95, 33.95], [6.74, 2.23, 33.97], [6.74, 2.16, 30.46], [0.01, 8.95, 30.67], [4.5, 4.47, 40.53], [2.26, 2.23, 40.67], [2.26, 6.71, 37.34], [4.5, 4.47, 37.3], [4.5, 4.46, 34.04], [2.26, 6.7, 33.95], [2.25, 6.78, 30.45], [4.49, 4.47, 30.74], [0.01, 4.47, 40.53], [6.74, 2.23, 40.67], [6.74, 6.71, 37.34], [0.01, 4.47, 37.3], [0.01, 4.47, 34.04], [6.74, 6.7, 33.97], [6.74, 6.78, 30.47], [0.01, 4.47, 30.73]], "largest_force_eV_per_A": 0.07}, "notes_on_the_results": {"warnings": ["The Fermi level has reached r²SCAN's own conduction band, whose carriers hold it back, so the barriers are less sure. The edges are read just behind the relaxed atoms.", "LaBi has few states at its Fermi level, which its faces, strain or doping can therefore move, and it's calculated without spin–orbit coupling.", "Alone, the slab of Hg₃S₂Cl₂ has rearranged, moving an atom of Hg by 1.4 Å. Its bare levels are that slab's, and the work is measured against it."]}, "run_times": ["structure search with the learned potential PET-MAD and D3 (102 atoms): 193 s on 16 vCPUs (AMD EPYC).", "r²SCAN+rVV10 potentials and edges of a bulk crystal in our DFT code (14 atoms): 8 s on 16 vCPUs (AMD EPYC).", "HSE06 band edges of a bulk crystal in our DFT code (14 atoms): 32 s on 16 vCPUs (AMD EPYC).", "r²SCAN+rVV10 relaxation of a slab in our DFT code, 5 runs (32 to 102 atoms): 35 to 469 s each on 16 vCPUs (AMD EPYC, Intel Xeon).", "r²SCAN+rVV10 single point of a slab in our DFT code, 2 runs (102 atoms): 205 to 336 s each on 60 vCPUs (Intel Xeon).", "r²SCAN+rVV10 single point of a slab in our DFT code, 3 runs (32 to 70 atoms): 94 to 386 s each on 16 vCPUs (Intel Xeon)."]}